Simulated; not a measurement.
{"formula": "TaS4", "space_group": "C2/c", "property": "phonon spectrum", "method": {"name": "harmonic phonons by finite displacements in r²SCAN+rVV10", "program": "The DFT code for the forces and phonopy 4.13 for the interpolation, with our own scripts for the force constants and sums", "known_error": "In our tests of r²SCAN on insulators without moments, the highest optical frequency at Γ, without any longitudinal shift, was typically 1.3% from the measured one (91 crystals) and the entropy at 298 K 1.2% (62), with nine in ten within about 6 and 4%, but one soft polar mode was 30% too low."}, "notes": ["The force constants are from frozen waves at 6 distinct wavevectors, on a superlattice that is at least 14 Å across.", "The LO–TO splitting is from Born charges and ε∞ found by perturbation theory with r²SCAN.", "The sums over the modes are given whether or not the crystal survives to each temperature, and leave out anharmonicity and thermal expansion.", "An instability between the calculated wavevectors could be missed, as could a weak one to a uniform strain.", "The Debye temperature is that of a Debye spectrum with the same mean frequency, and can lie far from the usual one, which rests on the sound waves.", "The dispersion's lines are in the reciprocal axes of the conventional cell, and run from Γ up to the wave that doubles the primitive cell. A point with * is interpolated, which is least sure for the lowest branches, and can make a real mode imaginary. At ζ = 0 the longitudinal modes have their shift for that direction.", "Wavevectors q are in the reciprocal axes of the conventional cell.", "The values leave out spin–orbit coupling."], "caution": "The crystal's structure or ground state is in some doubt; see the notes after the results.", "values": {"has_imaginary_modes": false, "highest_frequency_cm-1": 531, "optical_frequencies_at_gamma_cm-1": [43, 66, 67, 72, 74, 90, 115, 115, 121, 124, 138, 142, 143, 149, 152, 164, 173, 207, 211, 212, 220, 220, 224, 225, 230, 259, 263, 266, 273, 277, 283, 284, 286, 288, 290, 293, 302, 305, 307, 313, 314, 314, 315, 317, 318, 319, 343, 350, 355, 510, 512, 517, 518, 519, 520, 525, 525], "frequencies_at_zone_boundary_cm-1": {"q = (1/2, 1/2, 1/2)": [15, 29, 47, 55, 59, 61, 73, 80, 92, 111, 115, 120, 136, 139, 142, 143, 151, 154, 161, 165, 205, 212, 215, 216, 221, 224, 226, 232, 260, 264, 264, 273, 276, 283, 284, 286, 288, 290, 294, 303, 304, 306, 312, 313, 314, 316, 317, 318, 319, 342, 347, 354, 514, 516, 516, 517, 518, 519, 524, 528], "q = (1, 0, 0)": [18, 36, 50, 51, 52, 56, 62, 74, 90, 111, 117, 120, 127, 138, 146, 146, 155, 159, 161, 162, 209, 210, 214, 215, 216, 223, 228, 231, 260, 264, 264, 273, 276, 281, 285, 287, 288, 292, 294, 303, 305, 307, 312, 315, 316, 316, 318, 319, 321, 338, 350, 355, 511, 516, 517, 518, 518, 518, 521, 531], "q = (1/2, 1/2, 0)": [31, 33, 35, 38, 65, 66, 77, 79, 96, 98, 111, 112, 129, 130, 143, 144, 160, 161, 162, 164, 209, 210, 216, 217, 220, 222, 226, 230, 260, 262, 270, 271, 282, 283, 283, 284, 290, 292, 292, 292, 305, 306, 312, 312, 314, 315, 320, 320, 332, 332, 353, 353, 514, 514, 516, 516, 518, 518, 526, 526], "q = (0, 0, 1/2)": [34, 34, 39, 39, 67, 67, 75, 75, 97, 97, 114, 114, 132, 132, 142, 142, 159, 159, 162, 162, 210, 210, 220, 220, 223, 223, 226, 226, 261, 261, 271, 271, 283, 283, 283, 283, 291, 291, 292, 292, 305, 305, 312, 312, 315, 315, 318, 318, 331, 331, 352, 352, 513, 513, 517, 517, 519, 519, 526, 526], "q = (1, 0, 1/2)": [39, 39, 43, 43, 65, 65, 81, 81, 97, 97, 117, 117, 130, 130, 141, 141, 160, 160, 161, 161, 209, 209, 217, 217, 223, 223, 227, 227, 261, 261, 270, 270, 282, 282, 283, 283, 291, 291, 292, 292, 305, 305, 310, 310, 314, 314, 319, 319, 332, 332, 351, 351, 513, 513, 516, 516, 519, 519, 526, 526]}, "dispersion_cm-1": {"(ζ, 0, 0)": {"ζ = 0": [0, 0, 0, 43, 66, 67, 72, 74, 91, 115, 115, 121, 124, 138, 142, 143, 149, 152, 164, 173, 207, 212, 214, 220, 220, 224, 225, 230, 259, 263, 266, 273, 277, 283, 284, 286, 290, 291, 293, 302, 305, 307, 313, 314, 315, 316, 318, 319, 319, 343, 350, 355, 510, 512, 517, 518, 519, 520, 525, 525], "ζ = 1/2*": [17, 23, 39, 50, 59, 65, 76, 78, 93, 97, 110, 113, 132, 133, 135, 147, 156, 159, 163, 169, 210, 210, 218, 218, 219, 222, 227, 228, 261, 261, 270, 271, 283, 283, 284, 284, 290, 292, 293, 293, 306, 306, 311, 313, 315, 315, 320, 321, 331, 333, 353, 353, 510, 514, 517, 518, 518, 518, 524, 528], "ζ = 1": [18, 36, 50, 51, 52, 56, 62, 74, 90, 111, 117, 120, 127, 138, 146, 146, 155, 159, 161, 162, 209, 210, 214, 215, 216, 223, 228, 231, 260, 264, 264, 273, 276, 281, 285, 287, 288, 292, 294, 303, 305, 307, 312, 315, 316, 316, 318, 319, 321, 338, 350, 355, 511, 516, 517, 518, 518, 518, 521, 531]}, "(0, ζ, 0)": {"ζ = 0": [0, 0, 0, 43, 66, 67, 73, 74, 90, 115, 115, 121, 124, 138, 142, 143, 149, 152, 164, 173, 207, 211, 212, 220, 220, 224, 225, 230, 259, 263, 266, 273, 277, 283, 284, 286, 288, 290, 293, 302, 305, 309, 313, 314, 314, 315, 317, 318, 319, 343, 350, 355, 510, 512, 517, 518, 519, 520, 525, 525], "ζ = 1/2*": [16, 25, 35, 46, 62, 64, 68, 74, 99, 103, 116, 121, 132, 138, 140, 147, 154, 155, 162, 167, 208, 209, 213, 218, 218, 223, 227, 231, 259, 263, 265, 273, 277, 282, 284, 286, 288, 290, 293, 302, 305, 308, 312, 315, 315, 315, 317, 319, 319, 341, 350, 355, 514, 514, 515, 518, 518, 520, 521, 528], "ζ = 1": [18, 36, 50, 51, 52, 56, 62, 74, 90, 111, 117, 120, 127, 138, 146, 146, 155, 159, 161, 162, 209, 210, 214, 215, 216, 223, 228, 231, 260, 264, 264, 273, 276, 281, 285, 287, 288, 292, 294, 303, 305, 307, 312, 315, 316, 316, 318, 319, 321, 338, 350, 355, 511, 516, 517, 518, 518, 518, 521, 531]}, "(0, 0, ζ)": {"ζ = 0": [0, 0, 0, 43, 66, 67, 72, 74, 91, 115, 115, 121, 124, 138, 142, 143, 149, 152, 164, 173, 207, 212, 213, 220, 220, 224, 225, 230, 259, 263, 266, 273, 277, 283, 284, 286, 290, 290, 293, 302, 305, 307, 313, 314, 315, 315, 318, 318, 319, 343, 350, 355, 510, 512, 517, 518, 520, 520, 525, 525], "ζ = 1/4*": [18, 25, 39, 46, 51, 56, 77, 90, 95, 102, 111, 118, 129, 132, 142, 145, 152, 155, 162, 170, 207, 213, 217, 218, 222, 222, 228, 228, 260, 263, 268, 273, 278, 283, 285, 285, 288, 291, 292, 300, 304, 305, 311, 314, 315, 317, 318, 318, 323, 339, 351, 354, 511, 513, 516, 518, 519, 520, 525, 525], "ζ = 1/2": [34, 34, 39, 39, 67, 67, 75, 75, 97, 97, 114, 114, 132, 132, 142, 142, 159, 159, 162, 162, 210, 210, 220, 220, 223, 223, 226, 226, 261, 261, 271, 271, 283, 283, 283, 283, 291, 291, 292, 292, 305, 305, 312, 312, 315, 315, 318, 318, 331, 331, 352, 352, 513, 513, 517, 517, 519, 519, 526, 526]}}, "density_of_states": {"bin_width_cm-1": 40, "percent_of_modes": [4, 8, 8, 10, 3, 13, 8, 26, 7, 0, 0, 0, 10, 4]}, "mean_frequency_cm-1": 253, "mean_frequency_by_element_cm-1": {"Ta": 159, "S": 276}, "debye_temperature_of_the_mean_frequency_K": 485, "widest_gap_cm-1": 155, "branch_groups": [{"branches": 20, "range_cm-1": [0, 173], "kinetic_energy_percent": {"S": 59, "Ta": 41}}, {"branches": 8, "range_cm-1": [205, 232], "kinetic_energy_percent": {"S": 92}}, {"branches": 24, "range_cm-1": [259, 355], "kinetic_energy_percent": {"S": 87, "Ta": 13}}, {"branches": 8, "range_cm-1": [510, 531], "kinetic_energy_percent": {"S": 99}}], "zero_point_energy_meV_per_atom": 47.0, "vibrational_free_energy_meV_per_atom": {"50 K": 46, "100 K": 43, "200 K": 29, "298 K": 6, "600 K": -106, "1000 K": -312}, "vibrational_entropy_J_per_K_mol_atoms": {"50 K": 3.2, "100 K": 8.5, "200 K": 18.9, "298 K": 26.9, "600 K": 43.0, "1000 K": 55.4}, "isochoric_heat_capacity_J_per_K_mol_atoms": {"50 K": 4.8, "100 K": 11.0, "200 K": 18.6, "298 K": 21.6, "600 K": 24.0, "1000 K": 24.6}, "isochoric_specific_heat_at_298_K_J_per_g_K": 0.349, "mean_on_site_force_constant_N_per_m": {"Ta": 386, "S": 179}, "rms_displacement_along_one_axis_at_298_K_Å": {"Ta": 0.109, "S": 0.131}, "rms_displacement_along_one_axis_at_0_K_Å": {"Ta": 0.033, "S": 0.054}, "rms_displacement_by_axis_at_298_K_Å": {"Ta": {"a": 0.102, "b": 0.12, "c": 0.11}, "S": {"a": 0.124, "b": 0.141, "c": 0.132}}}, "structure": {"cell": {"a": 13.275, "b": 10.452, "c": 7.011, "beta": 113.38}, "sites": [["Ta", "8f", 0.1327, 0.2486, 0.3824], ["S", "8f", 0.0094, 0.3474, 0.0191], ["S", "8f", 0.0291, 0.1504, 0.037], ["S", "8f", 0.228, 0.1907, 0.7578], ["S", "8f", 0.2476, 0.0594, 0.5538]], "relaxed_in": "r²SCAN+rVV10", "starting_structure": "a guess, made by putting other elements into another crystal's structure, and relaxing or resizing it with learned potentials"}, "ground_state": {"method": "r²SCAN+rVV10", "program": "dft", "energy_above_hull_meV_per_atom": 67, "magnetic_order": "none"}, "notes_on_the_results": {"notes": ["The optical frequencies at Γ are without the shift of the longitudinal modes, which takes none above the highest.", "The zone's boundary is listed only where a wave doubles the cell. The softest mode there has 59% of its kinetic energy on Ta and 41% on S, and moves the atoms mostly along a.", "The remaining notes are on the crystal's structure and ground state.", "Learned potentials relaxed some other structures of this formula and put them higher, and DFT didn't calculate them, so one may still be lower.", "At its size, the gap in r²SCAN+rVV10 is typically 20 to 40% too narrow, by our tests, and can be under half the real one."]}, "run_times": {"this_property": ["r²SCAN+rVV10 single point, 139 runs: from 19 s (20 atoms, 128 k-points) to 72 s (40 atoms, 64 k-points) on 16 vCPUs (AMD EPYC), summing to 1.9 h.", "r²SCAN DFPT permittivity and Born charges with their ground state (20 atoms, 96 k-points, further k-points of its own for the field's response): 2.5 min on 16 vCPUs (AMD EPYC).", "phonopy, phonon spectrum and thermal properties from given force constants (20 atoms): 4 s on 4 vCPUs (AMD EPYC).", "phonopy, phonon density of states from given force constants (20 atoms): 2 s on 4 vCPUs (AMD EPYC).", "phonopy, phonon dispersion from given force constants (20 atoms): 2 s on 4 vCPUs (AMD EPYC).", "Together these used 31 vCPU-hours."]}}